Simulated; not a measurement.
{"formula": "BaCdPoO", "space_group": "P6_3mc", "property": "band gap", "method": {"name": "HSE06, without phonons or spin–orbit coupling, but for the values that name the coupling", "program": "dft", "known_error": "We have no test against measurement on compounds of Po or At, and in our tests on 56 of Tl, Pb or Bi, HSE06 without spin–orbit coupling missed the measured gap by 0.5 eV on average, and was usually too wide."}, "notes": ["The change that spin–orbit coupling makes to the gap is from HSE06 made self-consistent with it.", "The gap with the coupling is the one to compare with measurement.", "In our tests on 16 gaps under 4 eV, HSE06 with the coupling was 0.2 eV narrower than measured on average, and it can be 1 eV narrower in an ionic crystal.", "The remaining notes are on the crystal's structure and ground state.", "Nearly all the compounds of Po from which the hull is built are copies of like elements' compounds, so a missing competing phase is likelier than usual.", "The ground state's two gaps alone don't show whether spin–orbit coupling has inverted the bands."], "values": {"band_gap_eV": 1.56, "gap_type": "direct", "valence_top_at": "Γ", "conduction_bottom_at": "Γ", "least_direct_gap_eV": 1.56, "band_gap_with_spin_orbit_eV": 0.79, "gap_type_with_spin_orbit": "indirect, but nearly direct", "least_direct_gap_with_spin_orbit_eV": 0.8}, "structure": {"cell": {"a": 4.485, "c": 13.328}, "sites": [["Ba", "2b", "1/3", "2/3", 0], ["Cd", "2a", 0, 0, 0.1988], ["Po", "2b", "1/3", "2/3", 0.2942], ["O", "2a", 0, 0, 0.0395]], "relaxed_in": "r²SCAN+rVV10", "starting_structure": "a guess, made by putting other elements into another crystal's structure, with its cell estimated from like compounds, by learned potentials and a fit to DFT's volumes"}, "ground_state": {"method": "r²SCAN+rVV10", "program": "dft", "energy_above_hull_meV_per_atom": 0, "band_gap_eV": 1.22, "band_gap_with_spin_orbit_eV": 0.55, "magnetic_order": "none"}, "run_times": {"this_property": ["HSE06 single point, 2 runs (8 atoms): 21 s (72 k-points) and 32 s (54 k-points) on 16 vCPUs (Intel Xeon).", "HSE06+SOC single point with band energies (8 atoms, 54 k-points, bands at 1 k-point): 2.7 min on 32 vCPUs (Intel Xeon).", "Together these used 1.7 vCPU-hours."]}}